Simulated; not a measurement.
{"formula": "Hg2B12H12", "space_group": "P2_1/c", "property": "orbital make-up of the electronic states", "method": {"name": "r²SCAN, with Löwdin's projections of the states", "program": "our DFT code", "known_error": "In our tests on 61 crystals, our DFT code and VASP agreed within 0.05 eV on a centre and 1 point on a share nine times in ten, but another choice of orbitals often changes a share by 10 to 60% of itself, and typically moves a centre by 0.1 eV, or by 0.3 for an early metal's d and 0.7 for a metal's p."}, "notes": ["Our DFT code projects the states on free atoms' orbitals, made orthogonal by Löwdin's method, and our own script averages over energy, so counts and shares are approximate.", "A shell's centre is the mean energy of the middle 80% of its filled states, over all its element's atoms, and its marks are the means around their 10% and 90% points. Its count includes its share of the bonds, so a formally empty shell has one too.", "Energies are from the valence-band top, and states are counted down to −12 eV, or −17 for Hg 5d and B 2p. A shell may have gaps between its marks, so its centre is a mean and needn't be a level. Weight in a distant band can pull a mark far out, and the centre too.", "The shares of the highest filled and the lowest empty state are means over any states that are degenerate with them. Those within 0.3 eV can differ, since a flatter band nearby can outweigh that state.", "These states are calculated without spin–orbit coupling, which would split Hg 5d.", "The remaining notes are on the crystal's structure and ground state.", "The gap in r²SCAN is typically 20 to 30% too narrow, by our tests."], "caution": "Some of these results are doubtful; see the notes after them.", "structure": {"cell": {"a": 6.962, "b": 10.193, "c": 9.976, "beta": 128.1}, "sites": [["Hg", "4e", 0.0905, 0.114, 0.0592], ["B", "4e", 0.0916, 0.0782, 0.3984], ["B", "4e", 0.1024, 0.5947, 0.9148], ["B", "4e", 0.1399, 0.1401, 0.5821], ["B", "4e", 0.1606, 0.6357, 0.1126], ["B", "4e", 0.1841, 0.0118, 0.7166], ["B", "4e", 0.3047, 0.0011, 0.5998], ["H", "4e", 0.1614, 0.1381, 0.3325], ["H", "4e", 0.1726, 0.6631, 0.8564], ["H", "4e", 0.2749, 0.7309, 0.1925], ["H", "4e", 0.285, 0.2344, 0.6642], ["H", "4e", 0.316, 0.0221, 0.8676], ["H", "4e", 0.4814, 0.5055, 0.8296]], "relaxed_in": "r²SCAN", "starting_structure": "a guess, made by putting other elements into another crystal's structure, and relaxing or resizing it with learned potentials"}, "values": {"filled_shells": {"Hg 5d": {"electrons_per_atom": 9.9, "centre_eV": -5.26, "lower_mark_eV": -6.6, "upper_mark_eV": -4.3}, "B 2p": {"electrons_per_atom": 2.4, "centre_eV": -2.71, "lower_mark_eV": -8.4, "upper_mark_eV": -0.4}, "H 1s": {"electrons_per_atom": 1.0, "centre_eV": -2.83, "lower_mark_eV": -6.7, "upper_mark_eV": -0.5}}, "shares_within_0.3_eV_of_the_valence_band_top_percent": {"B 2p": 61, "H 1s": 18, "Hg 5d": 1, "the rest": 19}, "shares_within_0.3_eV_of_the_conduction_band_bottom_percent": {"B 2p": 16, "H 1s": 6, "Hg 5d": 4, "the rest": 74}, "shares_of_the_highest_filled_state_percent": {"B 2p": 54, "H 1s": 19, "Hg 5d": 1, "the rest": 26}, "shares_of_the_lowest_empty_state_percent": {"B 2p": 15, "H 1s": 7, "Hg 5d": 4, "the rest": 74}}, "ground_state": {"method": "r²SCAN", "program": "our DFT code", "energy_above_hull_meV_per_atom": 0, "magnetic_order": "none"}, "notes_on_the_results": {"notes": ["The rest of the states lies in shells that aren't named, such as most elements' outer s, or in no orbital, as between the atoms. At the conduction-band bottom it is so large that the named shells are a poor description. Most metals' empty p shells aren't projected on, so their neighbours' counts and shares take in part of that weight.", "The remaining notes are on the crystal's structure and ground state.", "The crystal's relaxation began in space group P1 with 52 atoms in the primitive cell, and ended within 0.03 Å of the higher symmetry of space group P2_1/c."]}, "run_times": {"this_property": ["Our DFT code, r²SCAN single point with density of states (52 atoms, 48 k-points, 336-point k-mesh for the density of states): 2.2 min on 16 vCPUs (AMD EPYC)."]}}